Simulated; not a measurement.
{"material": "P2₁ Te₂O₅(001) on F-43m BP(110)", "family": "junctions of semiconductors and insulators", "design": {"substrate": "BP", "film": "Te2O5", "fit": 1}, "method": "One abrupt interface between two stoichiometric slabs in vacuum, at 0 K, with the film strained to the substrate. The bulk runs that line the slabs up are on that build too, but HSE06's edges are from an earlier one, and keep the places that they have there against the middle of r²SCAN+rVV10's gap. Indices are on the axes of each space group's standard setting. Each crystal was relaxed beforehand in r²SCAN+rVV10 in VASP. The learned potential PET-MAD ranked its faces and endings, and with D3 chose the arrangement, and but for magnetic metals and some other magnets set the film's thinning and inner displacements and each slab's far face, which DFT at first holds as they are. On earlier builds of our DFT code (PAW, 480 eV, dipole correction), r²SCAN+rVV10 first relaxed up to 6 Å on each side of the interface, and the same atoms of each slab alone, for up to three pairs of endings. The reported pair is the one that then had the highest work of separation less the cost of its two cuts, which is the potential's less what the bare slabs gain in DFT. Our DFT code's own optimiser moved every atom of the film, in the joined cell and alone, and the substrate's outer layers in the joined cell. The bare substrate stayed as it was. Band edges are those of the unstrained bulk crystals in HSE06, plus any spin–orbit shift, lined up by the atoms' potentials in each slab's middle, and followed to the interface along any field there. The spin–orbit shifts of Te₂O₅ are from r²SCAN in VASP.", "check_against_measurements": {"summary": "The valence offsets were compared with published measurements on 103 pairs, whatever face was measured, and the conduction offsets on 40, many of them derived from measured gaps. They were 0.91 and 0.93 eV off (root mean square). Half of the valence offsets were within 0.38 eV, but 19 missed by over 1 eV, and the worst by 3.9 eV. Sorted afterwards, those with a face that is said to be made neutral by a partly filled plane, or with a warning of a field, did no better than predicting no change, and those with a gap of over 6 eV were about 1.2 eV off. The work and the dipole are unchecked. About a fifth of the library was added after this comparison: most of its magnets, ordered alloys and semimetals, every crystal of over 24 atoms, and those with Pr, Nd or a noble gas.", "properties": {"valence offset": {"bar": "missed, with a mean error in a change of 0.92 eV, against a bar of 0.35 and 1.76 for predicting no change", "least_change_taken_as_resolved": "0.95 eV"}, "conduction offset": {"bar": "missed, with a mean error in a change of 0.70 eV, against a bar of 0.35 and 1.42 for predicting no change", "least_change_taken_as_resolved": "0.95 eV"}}}, "known_limit": "Our DFT code often warns that a k-mesh, which is shifted off Γ, lacks the crystal's symmetry. For 107 bulk crystals with that warning, the HSE06 gaps were within 0.1 eV of VASP's. Its effect on the slabs is untested.", "warnings": ["Nothing tests how far the two crystals would react in time, or whether this interface could be grown. Other faces, endings or oxygen contents can give very different values."], "caution": "Some of these results are doubtful; see the notes after them.", "substrate": {"formula": "BP", "space_group": "F-43m", "lattice_lengths_A": [4.527, 4.527, 4.527], "face": "(110)", "cells_in_the_ending": 1, "outer_planes_before_relaxing": "BP, BP at 1.6 Å", "on_the_relaxed_bare_face": "each element's outermost atom lies at a depth of 0.0 Å for P and 0.5 Å for B", "hse06_gap_eV": 1.95, "r2scan_rvv10_gap_without_spin_orbit_coupling_eV": 1.38, "spin_orbit_coupling_included": false, "bare_ionisation_energy_eV": 6.08, "bare_electron_affinity_eV": 4.14}, "film": {"formula": "Te2O5", "space_group": "P2_1", "lattice_lengths_A": [5.371, 4.681, 7.903], "face": "(001)", "cells_in_the_ending": 1, "outer_planes_before_relaxing": "O, Te at 0.8 Å, O₂ at 2.1 Å, O₂ at 3.0 Å (the cut goes through a plane of O₂, and leaves it partly filled, with O)", "on_the_relaxed_bare_face": "each element's outermost atom lies at a depth of 0.0 Å for O and 0.7 Å for Te", "note": "The lattice lengths are the unstrained crystal's, and the bare levels the strained film's.", "hse06_gap_eV": 3.33, "r2scan_rvv10_gap_without_spin_orbit_coupling_eV": 2.56, "spin_orbit_coupling_included": true, "bare_ionisation_energy_eV": 8.09, "bare_electron_affinity_eV": 4.76}, "fit": "3 cells of Te₂O₅(001) on 5 of BP(110), with [010] along [001], in 72.5 Å² and 266 atoms; the film is strained by −0.7% and −3.3% in the plane, and started at −0.5% along its normal", "values": {"valence_offset_eV": -2.32, "conduction_offset_eV": -0.94, "work_of_separation_J_per_m2": 1.39, "shortest_distance_across_A": 1.45, "interface_dipole_eV": -0.32, "alignment": "staggered (type II), with the lower conduction edge in Te₂O₅ and the higher valence edge in BP"}, "standard_errors": {}, "definitions": {"valence_offset_eV": "The film's valence edge less the substrate's.", "conduction_offset_eV": "The film's conduction edge less the substrate's.", "work_of_separation_J_per_m2": "The energy to part the interface into two relaxed slabs, with the film still strained.", "shortest_distance_across_A": "The shortest distance between an atom of the substrate and one of the film.", "interface_dipole_eV": "How far joining raises the film's levels against the substrate's, from where a common vacuum level puts them."}, "search": ["the learned potential PET-MAD, with D3's dispersion, relaxed 32 placings, and has a work of separation of 1.50 J/m² for this one", "BP ends, before relaxing and in one cell of its face, in BP, BP at 1.6 Å", "Te₂O₅ ends, before relaxing and in one cell of its face, in O, Te at 0.8 Å, O₂ at 2.1 Å, O₂ at 3.0 Å (the cut goes through a plane of O₂, and leaves it partly filled, with O)", "Te₂O₅ is chiral, and the search may have laid it in either hand"], "other_endings": [], "bonding": "shortest distance across 1.45 Å (O–B, the film's atom first); contacts within 1.17 times their covalent radii and 0.7 Å of both atoms' shortest: O–B 4.1 per nm² at 1.45–1.47 Å, Te–P 4.1 per nm² at 2.72–2.87 Å", "structure": {"cell_A": [[0.0, 4.527, 0.0], [-16.005, 0.0, 0.0], [0.0, 0.0, 60.48]], "symbols": "B P B P B P B P B P B P B P B P B P B P B P B P B P B P B P B P B P B P B P B P B P B P B P B P B P B P B P B P B P B P B P B P B P B P B P B P B P B P B P B P B P B P B P B P B P B P B P B P B P B P B P B P B P B P B P B P B P B P B P B P B P B P B P B P B P B P B P B P B P B P O Te O O O O Te Te O O O O Te O O Te O O O O Te Te O O O O Te O O Te O O O O Te Te O O O O Te O O Te O O O O Te Te O O O O Te O O Te O O O O Te Te O O O O Te O O Te O O O O Te Te O O O O Te O O Te O O O O Te Te O O O O Te O O Te O O O O Te Te O O O O Te O O Te O O O O Te Te O O O O Te O", "substrate_atoms": 140, "positions_from_the_learned_potential_A": [[-11.2, 2.03, 8.09], [-12.8, 1.09, 7.62], [-12.8, 0.0, 9.34], [-11.2, 3.43, 9.36], [-11.2, 2.26, 10.97], [-12.8, 1.13, 10.96], [-12.8, 0.0, 12.57], [-11.2, 3.4, 12.57], [-11.2, 2.26, 14.17], [-12.8, 1.13, 14.17], [-12.8, 0.0, 15.77], [-11.2, 3.4, 15.77], [-11.2, 2.26, 17.37], [-12.8, 1.13, 17.37], [-12.8, 0.0, 18.97], [-11.2, 3.4, 18.97], [-11.2, 2.26, 20.57], [-12.8, 1.13, 20.57], [-12.8, 0.0, 22.17], [-11.2, 3.4, 22.17], [-11.2, 2.26, 23.76], [-12.81, 1.14, 23.76], [-12.8, 4.52, 25.35], [-11.2, 3.39, 25.35], [-11.2, 2.27, 26.95], [-12.8, 1.16, 26.95], [-12.78, 4.3, 28.25], [-11.19, 3.4, 28.57], [-8.0, 2.03, 8.09], [-9.6, 1.09, 7.62], [-9.6, 0.0, 9.34], [-8.0, 3.43, 9.36], [-8.0, 2.26, 10.97], [-9.6, 1.13, 10.96], [-9.6, 0.0, 12.57], [-8.0, 3.4, 12.57], [-8.0, 2.26, 14.17], [-9.6, 1.13, 14.17], [-9.6, 0.0, 15.77], [-8.0, 3.4, 15.77], [-8.0, 2.26, 17.37], [-9.6, 1.13, 17.37], [-9.6, 0.0, 18.97], [-8.0, 3.4, 18.97], [-8.0, 2.26, 20.57], [-9.6, 1.13, 20.57], [-9.6, 0.0, 22.17], [-8.0, 3.4, 22.17], [-8.01, 2.26, 23.76], [-9.6, 1.13, 23.77], [-9.61, 4.52, 25.37], [-8.01, 3.39, 25.36], [-8.02, 2.26, 26.95], [-9.61, 1.15, 26.96], [-9.58, 0.04, 28.57], [-8.03, 3.36, 28.58], [-4.8, 2.03, 8.09], [-6.4, 1.09, 7.62], [-6.4, 0.0, 9.34], [-4.8, 3.43, 9.36], [-4.8, 2.26, 10.97], [-6.4, 1.13, 10.96], [-6.4, 0.0, 12.57], [-4.8, 3.4, 12.57], [-4.8, 2.26, 14.17], [-6.4, 1.13, 14.17], [-6.4, 0.0, 15.77], [-4.8, 3.4, 15.77], [-4.8, 2.26, 17.37], [-6.4, 1.13, 17.37], [-6.4, 0.0, 18.97], [-4.8, 3.4, 18.97], [-4.8, 2.26, 20.57], [-6.4, 1.13, 20.57], [-6.4, 0.0, 22.17], [-4.8, 3.4, 22.17], [-4.8, 2.26, 23.76], [-6.4, 1.14, 23.76], [-6.41, 4.52, 25.35], [-4.8, 3.39, 25.35], [-4.8, 2.23, 26.92], [-6.42, 1.15, 26.94], [-6.45, 4.29, 28.24], [-4.85, 3.37, 28.48], [-1.6, 2.03, 8.09], [-3.2, 1.09, 7.62], [-3.2, 0.0, 9.34], [-1.6, 3.43, 9.36], [-1.6, 2.26, 10.97], [-3.2, 1.13, 10.96], [-3.2, 0.0, 12.57], [-1.6, 3.4, 12.57], [-1.6, 2.26, 14.17], [-3.2, 1.13, 14.17], [-3.2, 0.0, 15.77], [-1.6, 3.4, 15.77], [-1.6, 2.26, 17.37], [-3.2, 1.13, 17.37], [-3.2, 0.0, 18.97], [-1.6, 3.4, 18.97], [-1.6, 2.26, 20.57], [-3.2, 1.13, 20.57], [-3.2, 0.0, 22.17], [-1.6, 3.4, 22.17], [-1.6, 2.27, 23.79], [-3.2, 1.13, 23.78], [-3.19, 0.01, 25.41], [-1.6, 3.39, 25.4], [-1.6, 2.31, 27.05], [-3.19, 1.15, 27.02], [-3.24, 0.02, 28.66], [-1.59, 3.42, 28.69], [-14.4, 2.03, 8.09], [-16.0, 1.09, 7.62], [-16.01, 0.0, 9.34], [-14.4, 3.43, 9.36], [-14.4, 2.26, 10.97], [-16.0, 1.13, 10.96], [0.0, 0.0, 12.57], [-14.4, 3.4, 12.57], [-14.4, 2.26, 14.17], [0.0, 1.13, 14.17], [0.0, 0.0, 15.77], [-14.4, 3.4, 15.77], [-14.4, 2.26, 17.37], [0.0, 1.13, 17.37], [0.0, 0.0, 18.97], [-14.4, 3.4, 18.97], [-14.4, 2.26, 20.57], [0.0, 1.13, 20.57], [0.0, 0.0, 22.17], [-14.4, 3.4, 22.17], [-14.41, 2.26, 23.76], [-0.01, 1.13, 23.78], [-0.01, 0.01, 25.4], [-14.41, 3.4, 25.36], [-14.41, 2.24, 26.93], [-0.01, 1.16, 26.99], [-15.94, 0.06, 28.62], [-14.38, 3.37, 28.51], [-14.18, 2.53, 52.86], [-13.77, 4.05, 52.0], [-12.36, 3.47, 50.76], [-9.77, 3.86, 50.59], [-13.77, 1.42, 49.83], [-11.12, 1.38, 49.81], [-12.41, 2.57, 49.09], [-9.77, 0.33, 48.94], [-11.08, 3.64, 48.23], [-13.74, 3.67, 48.22], [-12.49, 1.59, 47.43], [-9.81, 1.18, 47.27], [-13.75, 2.08, 46.05], [-13.51, 0.4, 45.23], [-12.0, 2.7, 45.12], [-11.68, 4.38, 44.3], [-10.28, 3.5, 43.1], [-12.98, 3.84, 42.95], [-11.72, 1.4, 42.21], [-14.4, 1.36, 42.17], [-10.35, 2.57, 41.48], [-13.06, 0.3, 41.31], [-14.35, 3.62, 40.62], [-11.69, 3.65, 40.61], [-10.45, 1.59, 39.85], [-13.09, 1.18, 39.68], [-11.69, 2.08, 38.46], [-11.45, 0.4, 37.64], [-9.94, 2.7, 37.53], [-9.63, 4.38, 36.71], [-13.57, 3.59, 35.36], [-10.87, 3.96, 35.27], [-9.59, 1.51, 34.47], [-12.3, 1.49, 34.4], [-13.61, 2.69, 33.7], [-10.94, 0.41, 33.61], [-12.24, 3.77, 32.85], [-14.96, 3.84, 32.88], [-13.8, 1.84, 31.91], [-11.01, 1.35, 31.94], [-15.42, 2.36, 30.85], [-15.65, 0.71, 29.89], [-8.84, 2.53, 52.86], [-8.44, 4.05, 52.0], [-7.02, 3.47, 50.76], [-4.43, 3.86, 50.59], [-8.44, 1.42, 49.83], [-5.78, 1.38, 49.81], [-7.08, 2.57, 49.09], [-4.44, 0.33, 48.94], [-5.75, 3.64, 48.23], [-8.41, 3.67, 48.22], [-7.15, 1.59, 47.43], [-4.47, 1.18, 47.27], [-8.41, 2.08, 46.05], [-8.17, 0.4, 45.23], [-6.66, 2.7, 45.12], [-6.35, 4.38, 44.3], [-4.95, 3.5, 43.1], [-7.65, 3.84, 42.95], [-6.39, 1.4, 42.21], [-9.06, 1.36, 42.17], [-5.01, 2.57, 41.48], [-7.72, 0.3, 41.31], [-9.02, 3.62, 40.62], [-6.35, 3.65, 40.61], [-5.11, 1.59, 39.85], [-7.75, 1.18, 39.68], [-6.36, 2.08, 38.46], [-6.12, 0.4, 37.64], [-4.61, 2.7, 37.53], [-4.3, 4.38, 36.71], [-8.21, 3.56, 35.42], [-5.52, 3.91, 35.26], [-4.27, 1.46, 34.61], [-6.89, 1.48, 34.44], [-8.21, 2.68, 33.77], [-5.55, 0.38, 33.61], [-6.87, 3.76, 32.87], [-9.57, 3.78, 32.86], [-8.26, 1.71, 32.08], [-5.49, 1.25, 31.84], [-9.67, 2.28, 30.83], [-9.47, 0.65, 29.88], [-3.51, 2.53, 52.86], [-3.1, 4.05, 52.0], [-1.69, 3.47, 50.76], [-15.1, 3.86, 50.59], [-3.1, 1.42, 49.83], [-0.45, 1.38, 49.81], [-1.74, 2.57, 49.09], [-15.11, 0.33, 48.94], [-0.41, 3.64, 48.23], [-3.07, 3.67, 48.22], [-1.82, 1.59, 47.43], [-15.14, 1.18, 47.27], [-3.08, 2.08, 46.05], [-2.84, 0.4, 45.23], [-1.33, 2.7, 45.12], [-1.01, 4.38, 44.3], [-15.62, 3.5, 43.1], [-2.31, 3.84, 42.95], [-1.05, 1.4, 42.21], [-3.73, 1.36, 42.17], [-15.68, 2.57, 41.48], [-2.38, 0.3, 41.31], [-3.68, 3.62, 40.62], [-1.02, 3.65, 40.61], [-15.78, 1.59, 39.85], [-2.42, 1.18, 39.68], [-1.02, 2.08, 38.46], [-0.78, 0.4, 37.64], [-15.28, 2.7, 37.53], [-14.97, 4.38, 36.71], [-2.85, 3.54, 35.57], [-0.19, 3.88, 35.32], [-14.93, 1.51, 34.51], [-1.58, 1.44, 34.73], [-2.86, 2.62, 33.96], [-0.3, 0.41, 33.75], [-1.58, 3.71, 33.04], [-4.2, 3.67, 32.96], [-2.9, 1.52, 32.39], [-0.45, 1.38, 32.17], [-3.99, 2.17, 30.92], [-3.37, 0.64, 29.97]], "relaxed_positions_A": [[-11.2, 2.03, 8.09], [-12.8, 1.09, 7.62], [-12.8, 0.0, 9.34], [-11.2, 3.43, 9.36], [-11.2, 2.26, 10.97], [-12.8, 1.13, 10.96], [-12.8, 0.0, 12.57], [-11.2, 3.4, 12.57], [-11.2, 2.26, 14.17], [-12.8, 1.13, 14.17], [-12.8, 0.0, 15.77], [-11.2, 3.4, 15.77], [-11.2, 2.26, 17.37], [-12.8, 1.13, 17.37], [-12.8, 0.0, 18.97], [-11.2, 3.4, 18.97], [-11.2, 2.26, 20.57], [-12.8, 1.13, 20.57], [-12.8, 0.0, 22.17], [-11.2, 3.4, 22.17], [-11.2, 2.26, 23.76], [-12.81, 1.14, 23.77], [-12.81, 4.51, 25.35], [-11.21, 3.39, 25.36], [-11.2, 2.26, 26.94], [-12.8, 1.14, 26.96], [-12.77, 4.28, 28.26], [-11.18, 3.36, 28.6], [-8.0, 2.03, 8.09], [-9.6, 1.09, 7.62], [-9.6, 0.0, 9.34], [-8.0, 3.43, 9.36], [-8.0, 2.26, 10.97], [-9.6, 1.13, 10.96], [-9.6, 0.0, 12.57], [-8.0, 3.4, 12.57], [-8.0, 2.26, 14.17], [-9.6, 1.13, 14.17], [-9.6, 0.0, 15.77], [-8.0, 3.4, 15.77], [-8.0, 2.26, 17.37], [-9.6, 1.13, 17.37], [-9.6, 0.0, 18.97], [-8.0, 3.4, 18.97], [-8.0, 2.26, 20.57], [-9.6, 1.13, 20.57], [-9.6, 0.0, 22.17], [-8.0, 3.4, 22.17], [-8.01, 2.26, 23.76], [-9.6, 1.13, 23.77], [-9.61, 4.52, 25.36], [-8.01, 3.39, 25.36], [-8.01, 2.24, 26.93], [-9.61, 1.14, 26.96], [-9.59, 0.04, 28.55], [-8.05, 3.33, 28.58], [-4.8, 2.03, 8.09], [-6.4, 1.09, 7.62], [-6.4, 0.0, 9.34], [-4.8, 3.43, 9.36], [-4.8, 2.26, 10.97], [-6.4, 1.13, 10.96], [-6.4, 0.0, 12.57], [-4.8, 3.4, 12.57], [-4.8, 2.26, 14.17], [-6.4, 1.13, 14.17], [-6.4, 0.0, 15.77], [-4.8, 3.4, 15.77], [-4.8, 2.26, 17.37], [-6.4, 1.13, 17.37], [-6.4, 0.0, 18.97], [-4.8, 3.4, 18.97], [-4.8, 2.26, 20.57], [-6.4, 1.13, 20.57], [-6.4, 0.0, 22.17], [-4.8, 3.4, 22.17], [-4.79, 2.26, 23.77], [-6.4, 1.14, 23.77], [-6.4, 4.5, 25.35], [-4.8, 3.39, 25.37], [-4.81, 2.23, 26.95], [-6.42, 1.13, 26.96], [-6.44, 4.27, 28.27], [-4.84, 3.34, 28.57], [-1.6, 2.03, 8.09], [-3.2, 1.09, 7.62], [-3.2, 0.0, 9.34], [-1.6, 3.43, 9.36], [-1.6, 2.26, 10.97], [-3.2, 1.13, 10.96], [-3.2, 0.0, 12.57], [-1.6, 3.4, 12.57], [-1.6, 2.26, 14.17], [-3.2, 1.13, 14.17], [-3.2, 0.0, 15.77], [-1.6, 3.4, 15.77], [-1.6, 2.26, 17.37], [-3.2, 1.13, 17.37], [-3.2, 0.0, 18.97], [-1.6, 3.4, 18.97], [-1.6, 2.26, 20.57], [-3.2, 1.13, 20.57], [-3.2, 0.0, 22.17], [-1.6, 3.4, 22.17], [-1.6, 2.27, 23.79], [-3.2, 1.13, 23.79], [-3.2, 0.01, 25.42], [-1.61, 3.4, 25.41], [-1.6, 2.3, 27.05], [-3.19, 1.14, 27.05], [-3.25, 0.02, 28.69], [-1.6, 3.39, 28.73], [-14.4, 2.03, 8.09], [-16.0, 1.09, 7.62], [-16.01, 0.0, 9.34], [-14.4, 3.43, 9.36], [-14.4, 2.26, 10.97], [-16.0, 1.13, 10.96], [0.0, 0.0, 12.57], [-14.4, 3.4, 12.57], [-14.4, 2.26, 14.17], [0.0, 1.13, 14.17], [0.0, 0.0, 15.77], [-14.4, 3.4, 15.77], [-14.4, 2.26, 17.37], [0.0, 1.13, 17.37], [0.0, 0.0, 18.97], [-14.4, 3.4, 18.97], [-14.4, 2.26, 20.57], [0.0, 1.13, 20.57], [0.0, 0.0, 22.17], [-14.4, 3.4, 22.17], [-14.41, 2.26, 23.77], [-0.01, 1.13, 23.79], [-0.01, 0.0, 25.4], [-14.42, 3.39, 25.37], [-14.41, 2.23, 26.94], [-0.02, 1.14, 27.01], [-15.94, 0.06, 28.66], [-14.39, 3.35, 28.54], [-14.21, 2.49, 52.84], [-13.77, 4.05, 52.1], [-12.37, 3.56, 50.82], [-9.76, 3.98, 50.7], [-13.75, 1.5, 49.9], [-11.09, 1.5, 49.87], [-12.4, 2.65, 49.16], [-9.75, 0.41, 49.04], [-11.08, 3.76, 48.34], [-13.74, 3.75, 48.32], [-12.47, 1.7, 47.5], [-9.78, 1.27, 47.38], [-13.75, 2.16, 46.15], [-13.48, 0.52, 45.29], [-11.99, 2.78, 45.18], [-11.71, 4.44, 44.35], [-10.29, 3.55, 43.16], [-12.93, 3.98, 42.95], [-11.66, 1.51, 42.19], [-14.3, 1.52, 42.19], [-10.3, 2.69, 41.5], [-13.0, 0.43, 41.3], [-14.32, 3.77, 40.64], [-11.63, 3.77, 40.6], [-10.35, 1.73, 39.84], [-13.0, 1.28, 39.64], [-11.58, 2.17, 38.44], [-11.3, 0.53, 37.58], [-9.82, 2.79, 37.45], [-9.54, 4.44, 36.59], [-13.42, 3.56, 35.32], [-10.81, 4.01, 35.21], [-9.53, 1.54, 34.4], [-12.23, 1.5, 34.34], [-13.54, 2.7, 33.65], [-10.87, 0.44, 33.55], [-12.17, 3.78, 32.82], [-14.89, 3.88, 32.94], [-13.76, 1.88, 31.88], [-10.94, 1.37, 31.92], [-15.42, 2.36, 30.85], [-15.66, 0.7, 29.93], [-8.89, 2.5, 52.85], [-8.44, 4.06, 52.11], [-7.04, 3.56, 50.83], [-4.42, 3.98, 50.71], [-8.41, 1.5, 49.91], [-5.75, 1.5, 49.89], [-7.06, 2.65, 49.18], [-4.42, 0.41, 49.05], [-5.75, 3.76, 48.35], [-8.4, 3.75, 48.33], [-7.13, 1.7, 47.52], [-4.45, 1.27, 47.39], [-8.4, 2.15, 46.15], [-8.12, 0.5, 45.3], [-6.63, 2.77, 45.19], [-6.35, 4.42, 44.36], [-4.94, 3.55, 43.14], [-7.6, 3.97, 42.97], [-6.33, 1.51, 42.21], [-8.99, 1.5, 42.19], [-4.96, 2.69, 41.49], [-7.67, 0.43, 41.33], [-8.97, 3.76, 40.64], [-6.3, 3.78, 40.61], [-5.08, 1.72, 39.83], [-7.72, 1.29, 39.68], [-6.36, 2.25, 38.49], [-6.14, 0.63, 37.56], [-4.63, 2.88, 37.57], [-4.34, 4.53, 36.72], [-8.15, 3.56, 35.36], [-5.5, 4.0, 35.28], [-4.23, 1.51, 34.65], [-6.82, 1.53, 34.38], [-8.14, 2.71, 33.7], [-5.48, 0.43, 33.6], [-6.8, 3.81, 32.86], [-9.49, 3.82, 32.84], [-8.19, 1.75, 32.03], [-5.37, 1.3, 31.87], [-9.61, 2.3, 30.76], [-9.46, 0.63, 29.88], [-3.53, 2.49, 52.85], [-3.09, 4.05, 52.1], [-1.7, 3.56, 50.82], [-15.1, 3.97, 50.69], [-3.07, 1.5, 49.9], [-0.42, 1.5, 49.87], [-1.73, 2.65, 49.16], [-15.09, 0.41, 49.04], [-0.42, 3.76, 48.34], [-3.07, 3.75, 48.33], [-1.81, 1.7, 47.5], [-15.12, 1.27, 47.38], [-3.1, 2.18, 46.16], [-2.84, 0.54, 45.27], [-1.35, 2.8, 45.19], [-1.06, 4.46, 44.35], [-15.62, 3.55, 43.18], [-2.27, 3.98, 42.94], [-0.99, 1.5, 42.2], [-3.64, 1.5, 42.14], [-15.63, 2.7, 41.53], [-2.32, 0.42, 41.28], [-3.65, 3.77, 40.61], [-0.96, 3.75, 40.61], [-15.65, 1.7, 39.9], [-2.3, 1.28, 39.62], [-0.8, 2.06, 38.43], [-0.42, 0.36, 37.76], [-14.98, 2.63, 37.51], [-14.69, 4.31, 36.72], [-2.85, 3.58, 35.65], [-0.05, 3.94, 35.42], [-14.83, 1.55, 34.54], [-1.5, 1.49, 34.81], [-2.8, 2.66, 34.04], [-0.22, 0.44, 33.84], [-1.5, 3.75, 33.17], [-4.12, 3.72, 33.03], [-2.81, 1.57, 32.48], [-0.37, 1.39, 32.26], [-3.82, 2.2, 30.92], [-3.35, 0.6, 30.03]], "largest_force_eV_per_A": 0.01}, "notes_on_the_results": {"warnings": ["Te₂O₅'s bare levels, and so the dipole, are those of its partly filled plane, and may be far from a real surface's. So may the line-up, where the crystals hardly bond.", "In the joined cell, through much of the slab of Te₂O₅, some distances between neighbours have changed by about 0.3 Å beyond any strain, so it may no longer have the structure that is named.", "The film is thin, and has vacuum above it, so one under an electrode could keep more polarisation. Where the cell is wide enough, it may have lost its field by splitting into columns that are polarised in opposite directions, in a pattern that depends on the cell and can differ between the joined cell and the film alone. The comparison with measurements had nearly rigid films, and doesn't test a freed one."]}, "run_times": ["structure search with the learned potential PET-MAD and D3 (266 atoms): 767 s on 16 vCPUs (AMD EPYC).", "r²SCAN+rVV10 potentials and edges of a bulk crystal in our DFT code, 2 runs (2 to 14 atoms): 6 to 13 s each on 16 vCPUs (AMD EPYC, Intel Xeon).", "HSE06 band edges of a bulk crystal in our DFT code, 2 runs (2 to 14 atoms): 7 to 17 s each on 16 vCPUs (AMD EPYC, Intel Xeon).", "r²SCAN+rVV10 relaxation of a slab in our DFT code, 3 runs (126 to 266 atoms): 132 to 2,820 s each on 16 vCPUs (Intel Xeon).", "r²SCAN+rVV10 single point of a slab in our DFT code, 3 runs (126 to 266 atoms): 120 to 410 s each on 16 vCPUs (Intel Xeon).", "r²SCAN+rVV10 single point of a slab in our DFT code, 2 runs (266 atoms): 195 to 234 s each on 32 vCPUs (AMD EPYC, Intel Xeon).", "r²SCAN+rVV10 single point of a slab in our DFT code (140 atoms): 146 s on 8 vCPUs (Intel Xeon).", "r²SCAN+rVV10 single point of a slab in our DFT code, 2 runs (126 atoms): 148 to 151 s each on 16 vCPUs (Intel Xeon).", "potentials and band edges of a bulk crystal in our DFT code, in r²SCAN+rVV10, 2 runs (2 to 14 atoms): 7 to 11 s each on 16 vCPUs (AMD EPYC, Intel Xeon).", "r²SCAN+rVV10 relaxation of a slab in our DFT code, by its own optimiser, 2 runs (126 to 266 atoms): 145 to 811 s each on 32 vCPUs (Intel Xeon).", "HSE06 band edges of BP, at listed points and over the zone, in our DFT code (2 atoms): 7 s on 16 vCPUs (AMD EPYC).", "HSE06 band edges of Te₂O₅, at listed points and over the zone, in our DFT code (14 atoms): 19 s on 16 vCPUs (AMD EPYC)."]}